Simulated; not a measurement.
{"material": "Fm-3m BaTe(100) on P-3m1 Pd₃P₂S₈(0001)", "family": "junctions of semiconductors and insulators", "design": {"substrate": "Pd3P2S8", "film": "BaTe", "fit": 1}, "method": "One abrupt interface between two stoichiometric slabs in vacuum, at 0 K, with the film strained to the substrate. Indices are on the axes of each space group's standard setting. Each crystal was relaxed beforehand in r²SCAN+rVV10 in VASP. The learned potential PET-MAD ranked its faces and endings, and with D3 chose the arrangement, and but for magnetic metals and some other magnets set the film's thinning and inner displacements and each slab's far face, which DFT holds as they are. r²SCAN+rVV10 in our DFT code (PAW, 480 eV, dipole correction) relaxed up to 6 Å on each side of the interface, and the same atoms of each slab alone, for up to three pairs of endings. The values are those of the pair with the highest work of separation less the cost of its two cuts, which is the potential's less what the bare slabs gain in DFT. Band edges are those of the unstrained bulk crystals in HSE06, plus any spin–orbit shift from r²SCAN in VASP, lined up by the atoms' potentials in each slab's middle, and followed to the interface along any field there.", "check_against_measurements": {"summary": "The valence offsets were compared with published measurements on 103 pairs, whatever face was measured, and the conduction offsets on 40, many of them derived from measured gaps. They were 0.91 and 0.93 eV off (root mean square). Half of the valence offsets were within 0.38 eV, but 19 missed by over 1 eV, and the worst by 3.9 eV. Sorted afterwards, those with a face that is said to be made neutral by a partly filled plane, or with a warning of a field, did no better than predicting no change, and those with a gap of over 6 eV were about 1.2 eV off. The work and the dipole are unchecked. About a fifth of the library was added after this comparison: most of its magnets, ordered alloys and semimetals, every crystal of over 24 atoms, and those with Pr, Nd or a noble gas.", "properties": {"valence offset": {"bar": "missed, with a mean error in a change of 0.92 eV, against a bar of 0.35 and 1.76 for predicting no change", "least_change_taken_as_resolved": "0.95 eV"}, "conduction offset": {"bar": "missed, with a mean error in a change of 0.70 eV, against a bar of 0.35 and 1.42 for predicting no change", "least_change_taken_as_resolved": "0.95 eV"}}}, "known_limit": "Our DFT code often warns that a k-mesh, which is shifted off Γ, lacks the crystal's symmetry. For 107 bulk crystals with that warning, the HSE06 gaps were within 0.1 eV of VASP's. Its effect on the slabs is untested.", "warnings": ["Nothing tests how far the two crystals would react in time, or whether this interface could be grown. Other faces, endings or oxygen contents can give very different values."], "substrate": {"formula": "Pd3P2S8", "space_group": "P-3m1", "lattice_lengths_A": [6.863, 6.863, 7.261], "face": "(0001)", "cells_in_the_ending": 1, "outer_planes_before_relaxing": "S, P at 1.9 Å, S₃ at 3.0 Å", "on_the_relaxed_bare_face": "each element's outermost atom lies at a depth of 0.0 Å for S, 1.9 Å for P and 4.3 Å for Pd", "hse06_gap_eV": 2.52, "r2scan_rvv10_gap_without_spin_orbit_coupling_eV": 1.69, "spin_orbit_coupling_included": true, "bare_ionisation_energy_eV": 7.01, "bare_electron_affinity_eV": 4.49}, "film": {"formula": "BaTe", "space_group": "Fm-3m", "lattice_lengths_A": [7.02, 7.02, 7.02], "face": "(100)", "cells_in_the_ending": 1, "outer_planes_before_relaxing": "BaTe, BaTe at 3.5 Å", "on_the_relaxed_bare_face": "each element's outermost atom lies at a depth of 0.0 Å for Te and 0.1 Å for Ba", "note": "The lattice lengths are the unstrained crystal's, and the bare levels the strained film's.", "hse06_gap_eV": 2.04, "r2scan_rvv10_gap_without_spin_orbit_coupling_eV": 1.92, "spin_orbit_coupling_included": true, "bare_ionisation_energy_eV": 4.54, "bare_electron_affinity_eV": 2.5}, "fit": "5 cells of BaTe(100) on 3 of Pd₃P₂S₈(0001), with [001] along [11-20], in 122.4 Å² and 177 atoms; the film is strained by +1.6% and −2.2% in the plane and +0.4% along its normal", "values": {"valence_offset_eV": 2.1, "conduction_offset_eV": 1.62, "work_of_separation_J_per_m2": 0.13, "shortest_distance_across_A": 3.37, "interface_dipole_eV": -0.38, "alignment": "staggered (type II), with the lower conduction edge in Pd₃P₂S₈ and the higher valence edge in BaTe"}, "standard_errors": {}, "definitions": {"valence_offset_eV": "The film's valence edge less the substrate's.", "conduction_offset_eV": "The film's conduction edge less the substrate's.", "work_of_separation_J_per_m2": "The energy to part the interface into two relaxed slabs, with the film still strained.", "shortest_distance_across_A": "The shortest distance between an atom of the substrate and one of the film.", "interface_dipole_eV": "How far joining raises the film's levels against the substrate's, from where a common vacuum level puts them."}, "search": ["the learned potential PET-MAD, with D3's dispersion, relaxed 32 placings, and has a work of separation of 0.24 J/m² for this one", "Pd₃P₂S₈ ends, before relaxing and in one cell of its face, in S, P at 1.9 Å, S₃ at 3.0 Å", "BaTe ends, before relaxing and in one cell of its face, in BaTe, BaTe at 3.5 Å"], "other_endings": [], "bonding": "shortest distance across 3.37 Å (Te–S, the film's atom first); contacts within 1.17 times their covalent radii and 0.7 Å of both atoms' shortest: Ba–S 2.5 per nm² at 3.41–3.60 Å", "structure": {"cell_A": [[6.863, 0.0, 0.0], [-3.432, 17.831, 0.0], [0.0, 0.0, 57.6]], "symbols": "S P S S S Pd Pd Pd S S S P S S P S S S Pd Pd Pd S S S P S S P S S S Pd Pd Pd S S S P S S P S S S Pd Pd Pd S S S P S S P S S S Pd Pd Pd S S S P S S P S S S Pd Pd Pd S S S P S S P S S S Pd Pd Pd S S S P S S P S S S Pd Pd Pd S S S P S S P S S S Pd Pd Pd S S S P S Ba Te Ba Te Ba Te Ba Te Ba Te Ba Te Ba Te Ba Te Ba Te Ba Te Ba Te Ba Te Ba Te Ba Te Ba Te Ba Te Ba Te Ba Te Ba Te Ba Te Ba Te Ba Te Ba Te Ba Te Ba Te Ba Te Ba Te Ba Te Ba Te Ba Te", "substrate_atoms": 117, "positions_from_the_learned_potential_A": [[3.43, 1.98, 7.05], [3.43, 1.99, 8.95], [3.43, 3.82, 10.02], [1.84, 1.07, 10.02], [5.02, 1.07, 10.02], [5.15, 2.98, 11.38], [1.71, 2.98, 11.37], [-0.0, 5.94, 11.38], [0.0, 2.13, 12.73], [1.58, 4.88, 12.73], [5.28, 4.88, 12.73], [-0.0, 3.96, 13.79], [3.43, 1.98, 14.31], [-0.0, 3.96, 15.7], [3.43, 1.98, 16.22], [3.43, 3.81, 17.27], [1.85, 1.07, 17.27], [5.02, 1.07, 17.27], [5.15, 2.97, 18.64], [1.72, 2.97, 18.64], [-0.0, 5.94, 18.64], [-0.0, 2.13, 20.0], [1.59, 4.88, 20.0], [5.28, 4.88, 20.0], [-0.0, 3.96, 21.05], [3.43, 1.98, 21.57], [-0.0, 3.96, 22.96], [3.43, 1.98, 23.48], [3.44, 3.81, 24.56], [1.86, 1.06, 24.57], [5.02, 1.07, 24.57], [5.14, 2.97, 25.91], [1.73, 2.97, 25.92], [0.01, 5.96, 25.9], [0.01, 2.13, 27.28], [1.6, 4.89, 27.27], [5.26, 4.9, 27.26], [-0.01, 3.99, 28.28], [-0.13, 4.0, 30.21], [-0.0, 7.92, 7.05], [0.0, 7.93, 8.95], [0.0, 9.76, 10.02], [5.27, 7.01, 10.02], [1.59, 7.01, 10.02], [1.72, 8.92, 11.38], [5.14, 8.92, 11.37], [3.43, 11.89, 11.38], [3.43, 8.07, 12.73], [-1.85, 10.82, 12.73], [1.84, 10.82, 12.73], [3.43, 9.91, 13.79], [-0.0, 7.92, 14.31], [3.43, 9.91, 15.7], [-0.0, 7.92, 16.22], [-0.0, 9.76, 17.27], [5.28, 7.01, 17.27], [1.59, 7.01, 17.27], [1.72, 8.92, 18.64], [5.15, 8.92, 18.64], [3.43, 11.89, 18.64], [3.43, 8.07, 20.0], [-1.85, 10.82, 20.0], [1.85, 10.82, 20.0], [3.43, 9.91, 21.05], [-0.0, 7.92, 21.57], [3.43, 9.91, 22.96], [-0.0, 7.92, 23.48], [-0.01, 9.76, 24.54], [5.28, 7.0, 24.54], [1.59, 7.01, 24.55], [1.69, 8.91, 25.9], [5.14, 8.9, 25.89], [3.41, 11.9, 25.89], [3.42, 8.05, 27.24], [-1.85, 10.83, 27.23], [1.81, 10.83, 27.26], [3.43, 9.9, 28.25], [3.62, 9.89, 30.17], [3.43, 13.87, 7.05], [3.43, 13.87, 8.95], [3.43, 15.7, 10.02], [1.84, 12.96, 10.02], [-1.85, 12.96, 10.02], [-1.71, 14.86, 11.38], [1.71, 14.86, 11.37], [3.43, 0.0, 11.38], [0.0, 14.02, 12.73], [1.58, 16.77, 12.73], [-1.59, 16.77, 12.73], [-0.0, 15.85, 13.79], [3.43, 13.87, 14.31], [-0.0, 15.85, 15.7], [3.43, 13.87, 16.22], [3.43, 15.7, 17.27], [1.85, 12.95, 17.27], [-1.85, 12.95, 17.27], [-1.72, 14.86, 18.64], [1.72, 14.86, 18.64], [-0.0, 17.83, 18.64], [-0.0, 14.02, 20.0], [1.59, 16.77, 20.0], [-1.59, 16.77, 20.0], [-0.0, 15.85, 21.05], [3.43, 13.87, 21.57], [-0.0, 15.85, 22.96], [3.43, 13.87, 23.48], [3.44, 15.7, 24.56], [1.83, 12.96, 24.54], [-1.85, 12.94, 24.55], [-1.73, 14.84, 25.9], [1.73, 14.85, 25.9], [3.44, 0.0, 25.92], [0.0, 13.97, 27.24], [1.61, 16.76, 27.29], [-1.58, 16.74, 27.28], [0.02, 15.8, 28.27], [-0.02, 15.72, 30.21], [5.2, 2.72, 50.46], [1.77, 2.72, 50.55], [1.77, 2.72, 47.06], [5.2, 2.72, 47.04], [5.2, 2.72, 43.54], [1.76, 2.72, 43.54], [1.76, 2.72, 40.01], [5.2, 2.72, 40.01], [5.16, 2.71, 36.49], [1.72, 2.74, 36.52], [1.64, 2.75, 32.92], [5.05, 2.68, 33.12], [-1.66, 9.85, 50.46], [1.77, 9.86, 50.55], [1.77, 9.86, 47.06], [-1.66, 9.86, 47.04], [-1.67, 9.85, 43.54], [1.76, 9.85, 43.54], [1.76, 9.85, 40.01], [-1.67, 9.85, 40.01], [-1.63, 9.85, 36.51], [1.81, 9.85, 36.55], [1.88, 9.86, 32.95], [-1.52, 9.86, 33.16], [1.77, 6.29, 50.46], [5.2, 6.29, 50.55], [5.2, 6.29, 47.06], [1.77, 6.29, 47.04], [1.76, 6.29, 43.54], [5.2, 6.29, 43.54], [5.2, 6.29, 40.01], [1.76, 6.29, 40.01], [1.78, 6.29, 36.44], [5.21, 6.28, 36.51], [5.26, 6.26, 32.91], [1.83, 6.31, 33.02], [-1.66, 16.99, 50.46], [1.77, 16.99, 50.55], [1.77, 16.99, 47.06], [-1.66, 16.99, 47.04], [-1.67, 16.98, 43.54], [1.76, 16.98, 43.54], [1.76, 16.98, 40.01], [-1.67, 16.98, 40.01], [-1.7, 17.0, 36.48], [1.73, 16.98, 36.53], [1.65, 16.97, 32.93], [-1.81, 17.04, 33.1], [1.77, 13.42, 50.46], [-1.66, 13.42, 50.55], [-1.66, 13.42, 47.06], [1.77, 13.42, 47.04], [1.76, 13.42, 43.54], [-1.67, 13.42, 43.54], [-1.67, 13.42, 40.01], [1.76, 13.42, 40.01], [1.78, 13.42, 36.45], [-1.65, 13.43, 36.51], [-1.61, 13.45, 32.91], [1.83, 13.4, 33.03]], "relaxed_positions_A": [[3.43, 1.98, 7.05], [3.43, 1.99, 8.95], [3.43, 3.82, 10.02], [1.84, 1.07, 10.02], [5.02, 1.07, 10.02], [5.15, 2.98, 11.38], [1.71, 2.98, 11.37], [-0.0, 5.94, 11.38], [0.0, 2.13, 12.73], [1.58, 4.88, 12.73], [5.28, 4.88, 12.73], [0.0, 3.96, 13.79], [3.43, 1.98, 14.31], [0.0, 3.96, 15.7], [3.43, 1.98, 16.22], [3.43, 3.81, 17.27], [1.85, 1.07, 17.27], [5.02, 1.07, 17.27], [5.15, 2.97, 18.64], [1.72, 2.97, 18.64], [0.0, 5.94, 18.64], [0.0, 2.13, 20.0], [1.59, 4.88, 20.0], [5.28, 4.88, 20.0], [0.0, 3.96, 21.05], [3.43, 1.98, 21.57], [0.0, 3.96, 22.96], [3.43, 1.98, 23.48], [3.44, 3.82, 24.54], [1.85, 1.06, 24.55], [5.03, 1.07, 24.54], [5.16, 2.98, 25.9], [1.73, 2.98, 25.91], [0.01, 5.95, 25.89], [0.01, 2.14, 27.27], [1.59, 4.88, 27.26], [5.28, 4.89, 27.26], [-0.02, 3.98, 28.33], [-0.16, 3.95, 30.24], [-0.0, 7.92, 7.05], [0.0, 7.93, 8.95], [0.0, 9.76, 10.02], [5.27, 7.01, 10.02], [1.59, 7.01, 10.02], [1.72, 8.92, 11.38], [5.14, 8.92, 11.37], [3.43, 11.89, 11.38], [3.43, 8.07, 12.73], [-1.85, 10.82, 12.73], [1.84, 10.82, 12.73], [3.43, 9.91, 13.79], [0.0, 7.92, 14.31], [3.43, 9.91, 15.7], [0.0, 7.92, 16.22], [0.0, 9.76, 17.27], [5.28, 7.01, 17.27], [1.59, 7.01, 17.27], [1.72, 8.92, 18.64], [5.15, 8.92, 18.64], [3.43, 11.89, 18.64], [3.43, 8.07, 20.0], [-1.85, 10.82, 20.0], [1.85, 10.82, 20.0], [3.43, 9.91, 21.05], [0.0, 7.92, 21.57], [3.43, 9.91, 22.96], [0.0, 7.92, 23.48], [-0.01, 9.76, 24.53], [5.28, 7.0, 24.53], [1.59, 7.01, 24.54], [1.71, 8.92, 25.89], [5.13, 8.91, 25.88], [3.41, 11.89, 25.88], [3.42, 8.07, 27.25], [-1.86, 10.82, 27.23], [1.82, 10.83, 27.26], [3.43, 9.9, 28.31], [3.64, 9.91, 30.22], [3.43, 13.87, 7.05], [3.43, 13.87, 8.95], [3.43, 15.7, 10.02], [1.84, 12.96, 10.02], [-1.85, 12.96, 10.02], [-1.71, 14.86, 11.38], [1.71, 14.86, 11.37], [3.43, 0.0, 11.38], [0.0, 14.02, 12.73], [1.58, 16.77, 12.73], [-1.59, 16.77, 12.73], [0.0, 15.85, 13.79], [3.43, 13.87, 14.31], [0.0, 15.85, 15.7], [3.43, 13.87, 16.22], [3.43, 15.7, 17.27], [1.85, 12.95, 17.27], [-1.85, 12.95, 17.27], [-1.72, 14.86, 18.64], [1.72, 14.86, 18.64], [0.0, 17.83, 18.64], [0.0, 14.02, 20.0], [1.59, 16.77, 20.0], [-1.59, 16.77, 20.0], [0.0, 15.85, 21.05], [3.43, 13.87, 21.57], [0.0, 15.85, 22.96], [3.43, 13.87, 23.48], [3.43, 15.7, 24.54], [1.83, 12.96, 24.53], [-1.85, 12.94, 24.53], [-1.71, 14.85, 25.89], [1.72, 14.86, 25.89], [3.45, -0.0, 25.91], [0.0, 14.0, 27.24], [1.6, 16.76, 27.28], [-1.56, 16.74, 27.26], [0.03, 15.82, 28.32], [-0.05, 15.79, 30.23], [5.2, 2.73, 50.51], [1.77, 2.73, 50.6], [1.76, 2.73, 47.11], [5.2, 2.73, 47.09], [5.19, 2.72, 43.59], [1.76, 2.72, 43.59], [1.76, 2.72, 40.06], [5.19, 2.72, 40.06], [5.17, 2.72, 36.56], [1.74, 2.73, 36.54], [1.71, 2.74, 33.07], [5.12, 2.7, 33.11], [-1.67, 9.86, 50.51], [1.77, 9.86, 50.6], [1.76, 9.86, 47.11], [-1.66, 9.86, 47.09], [-1.67, 9.86, 43.59], [1.76, 9.86, 43.59], [1.76, 9.86, 40.06], [-1.67, 9.86, 40.06], [-1.65, 9.86, 36.59], [1.79, 9.86, 36.56], [1.81, 9.86, 33.09], [-1.59, 9.86, 33.16], [1.76, 6.29, 50.51], [5.2, 6.3, 50.6], [5.2, 6.29, 47.11], [1.77, 6.29, 47.09], [1.76, 6.29, 43.59], [5.19, 6.29, 43.59], [5.19, 6.29, 40.06], [1.76, 6.29, 40.06], [1.77, 6.29, 36.52], [5.2, 6.28, 36.54], [5.22, 6.28, 33.07], [1.79, 6.3, 33.02], [-1.67, 16.99, 50.51], [1.77, 16.99, 50.6], [1.76, 16.99, 47.11], [-1.66, 16.99, 47.09], [-1.67, 16.99, 43.59], [1.76, 16.99, 43.59], [1.76, 16.99, 40.06], [-1.67, 16.99, 40.06], [-1.69, 17.0, 36.56], [1.74, 16.98, 36.55], [1.71, 16.98, 33.08], [-1.74, 17.02, 33.1], [1.76, 13.43, 50.51], [-1.66, 13.43, 50.6], [-1.67, 13.43, 47.11], [1.77, 13.43, 47.09], [1.76, 13.42, 43.59], [-1.67, 13.42, 43.59], [-1.67, 13.42, 40.06], [1.76, 13.42, 40.06], [1.77, 13.42, 36.53], [-1.66, 13.43, 36.54], [-1.65, 13.43, 33.07], [1.78, 13.41, 33.02]], "largest_force_eV_per_A": 0.012}, "run_times": ["structure search with the learned potential PET-MAD and D3 (177 atoms): 268 s on 16 vCPUs (AMD EPYC).", "r²SCAN+rVV10 potentials and edges of a bulk crystal in our DFT code, 2 runs (2 to 13 atoms): 9 to 12 s each on 16 vCPUs (AMD EPYC, Intel Xeon).", "HSE06 band edges of a bulk crystal in our DFT code, 2 runs (2 to 13 atoms): 9 to 12 s each on 16 vCPUs (AMD EPYC).", "r²SCAN+rVV10 relaxation of a slab in our DFT code, 3 runs (60 to 177 atoms): 63 to 1,343 s each on 16 vCPUs (AMD EPYC).", "r²SCAN+rVV10 single point of a slab in our DFT code, 3 runs (60 to 177 atoms): 67 to 481 s each on 16 vCPUs (AMD EPYC)."]}